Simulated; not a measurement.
{"formula": "Cs2Li2SiS4", "space_group": "P-1", "property": "effective masses", "method": {"name": "r²SCAN+rVV10 without spin–orbit coupling or phonons, as the bare bands' conductivity masses, averaged over each edge's carriers at 300 K", "program": "The DFT code and BoltzTraP2 26.3.1", "known_error": "In our tests against HSE06 with spin–orbit coupling, r²SCAN's mean masses were 8% off for the electrons of 12 semiconductors and 13% off for the holes of nine, which were mostly too light."}, "notes": ["A carrier's mass is the harmonic mean over directions.", "The distance to the next band is the least at one k-point, among the states within 0.1 eV of the edge.", "Coordinates of k are in the reciprocal axes of the conventional cell.", "The remaining notes are on the crystal's structure and ground state.", "The gap in r²SCAN+rVV10 is typically 20 to 30% too narrow, by our tests."], "caution": "The crystal's structure or ground state is in some doubt; see the notes after the results.", "structure": {"cell": {"a": 6.771, "b": 6.811, "c": 10.488, "alpha": 86.65, "beta": 75.28, "gamma": 86.66}, "sites": [["Cs", "2i", 0.0143, 0.35, 0.2298], ["Cs", "2i", 0.2707, 0.2046, 0.5535], ["Li", "2i", 0.2195, 0.0673, 0.9156], ["Li", "2i", 0.4252, 0.6909, 0.9549], ["Si", "2i", 0.3612, 0.8181, 0.2282], ["S", "2i", 0.1347, 0.8481, 0.1139], ["S", "2i", 0.2367, 0.6996, 0.4179], ["S", "2i", 0.3888, 0.3674, 0.8796], ["S", "2i", 0.4932, 0.0935, 0.2352]], "relaxed_in": "r²SCAN+rVV10", "starting_structure": "a guess, made by putting other elements into another crystal's structure, and relaxing or resizing it with learned potentials"}, "values": {"electron_mass_mₑ": 0.59, "electron_masses_by_direction_mₑ": {"at 18° from a": 0.45, "at 14° from the normal to the ab plane": 0.5, "at 12° from b": 1.2}, "electron_density_of_states_mass_mₑ": 0.58, "effective_density_of_conduction_states_at_300_K_per_cm3": 1.1e+19, "conduction_bottom_at": "Γ", "distance_to_the_next_conduction_band_eV": 0.63, "hole_mass_mₑ": 2.8, "hole_masses_by_direction_mₑ": {"at 18° from the normal to the bc plane": 1.5, "at 10° from [01−1]": 3.1, "at 28° from [1−1−1]": 14}, "hole_density_of_states_mass_mₑ": 3.0, "effective_density_of_valence_states_at_300_K_per_cm3": 1.3e+20, "valence_top_at": "zone-boundary point k = (0, 0.5, 0)", "distance_to_the_next_valence_band_eV": 0.04}, "ground_state": {"method": "r²SCAN+rVV10", "program": "dft", "energy_above_hull_meV_per_atom": 16, "magnetic_order": "none"}, "notes_on_the_results": {"notes": ["The remaining notes are on the crystal's structure and ground state.", "The crystal lies 16 meV per atom above another structure of this formula, one from our own calculations in space group C2/c."]}, "run_times": {"this_property": ["r²SCAN+rVV10 single point with band energies, 5 runs (18 atoms, 24 k-points): from 15 s (bands at 61 k-points) to 37 s (bands at 320 k-points) on 16 vCPUs, summing to 2.1 min.", "BoltzTraP2, band interpolation and Boltzmann transport (18 atoms, 6 bands, 590 irreducible k-points): 6 s on 4 vCPUs (AMD EPYC).", "Together these used 34 vCPU-minutes."]}}